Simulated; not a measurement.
{"formula": "Pd16SbP5", "space_group": "P-1", "property": "plasma frequency and Fermi velocity", "method": {"name": "r²SCAN", "program": "The DFT code and BoltzTraP2 26.3.1", "known_error": "In our tests on 28 metals, its plasma frequencies missed the measured ones by 13% in the median and were mostly too high, most of all in the magnets Fe and FeSn, at 1.7 and 2.6 times the measured."}, "notes": ["BoltzTraP2 interpolated the bands from 2738 irreducible k-points. The sums over the Fermi surface are at 300 K, without spin–orbit coupling. The plasma frequency is Drude's, unscreened. All electrons are taken to have one mean free path λ, which isn't calculated. Correlations that make electrons heavier are left out."], "structure": {"cell": {"a": 7.4, "b": 7.381, "c": 7.432, "alpha": 79.84, "beta": 67.99, "gamma": 60.22}, "sites": [["Pd", "2i", 0.0657, 0.6365, 0.2419], ["Pd", "2i", 0.0543, 0.6366, 0.8563], ["Pd", "2i", 0.1769, 0.9361, 0.619], ["Pd", "2i", 0.2401, 0.2182, 0.3417], ["Pd", "2i", 0.3077, 0.8376, 0.2132], ["Pd", "2i", 0.3353, 0.0882, 0.853], ["Pd", "2i", 0.3977, 0.366, 0.558], ["Pd", "2i", 0.439, 0.6345, 0.8547], ["Sb", "1a", 0, 0, 0], ["P", "1f", 0.5, 0, 0.5], ["P", "2i", 0.1403, 0.6872, 0.5006], ["P", "2i", 0.3201, 0.3607, 0.0019]], "relaxed_in": "r²SCAN", "starting_structure": "a guess, made by putting other elements into another crystal's structure, and relaxing or resizing it with learned potentials"}, "values": {"plasma_frequency_eV": 2.44, "rms_fermi_velocity_1e5_m_per_s": 2.94, "resistivity_times_mean_free_path_1e-16_ohm_m2": 26.3, "lowest_plasma_frequency_eV": 2.22, "highest_plasma_frequency_eV": 2.57, "resistivity_times_mean_free_path_along_best_axis_1e-16_ohm_m2": 23.6, "resistivity_times_mean_free_path_along_worst_axis_1e-16_ohm_m2": 30.0}, "ground_state": {"method": "r²SCAN", "program": "dft", "energy_above_hull_meV_per_atom": 24, "magnetic_order": "none"}, "notes_on_the_results": {"notes": ["The plasma frequency is 2.57 eV at 21° from [11−1], 2.53 at 19° from [1−1−1] and 2.22 at 30° from a, with a root mean square of 2.44. On their own k-mesh, these sums have 0.39 states per eV and atom at the Fermi level.", "The resistivity times λ is 23.6 × 10⁻¹⁶ Ω m² at 20° from [1−1−1], 26.0 at 4° from [01−1] and 30.0 at 16° from a, with a harmonic mean of 26.3."]}, "run_times": {"this_property": ["r²SCAN single point with band energies, 12 runs (22 atoms, 180 k-points): from 29 s (bands at 148 k-points) to 3.7 min (bands at 548 k-points) on 16 vCPUs, summing to 22 min.", "BoltzTraP2, band interpolation and Boltzmann transport, 4 runs (22 atoms, 7 bands): from 3 s (148 irreducible k-points) to 57 s (2,738 irreducible k-points) on 4 vCPUs (AMD EPYC), summing to 69 s.", "Together these used 5.9 vCPU-hours."]}}